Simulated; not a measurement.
{"formula": "Ra2Os7O18", "space_group": "P-1", "property": "Bader charges", "method": {"name": "r²SCAN, with Bader's analysis of the density", "program": "our DFT code", "known_error": "In our tests on over 100 crystals, our DFT code's and VASP's mean charges of an element differed by 0.01 e in the median, and by about 0.3 e at most, in perchlorates, where our DFT code's match a calculation with all the electrons."}, "notes": ["Sites are numbered by element in the order of the structure's list, and are given only where an element's atoms differ by 0.05 e or more.", "A Bader charge is not an oxidation state: in a salt it's usually smaller, and in an alloy it also counts how the atoms share the space.", "Our own script averages the atoms' charges, and gives any maximum of the density on a bond between two like atoms of a non-metal or metalloid to those atoms.", "Electrons between the atoms, as in an electride, count as an atom's unless the density has a maximum there.", "The values leave out spin–orbit coupling.", "The remaining notes are on the crystal's structure and ground state.", "Nearly all the compounds of Ra from which the hull is built are copies of like elements' compounds, so a missing competing phase is likelier than usual.", "Without a U, r²SCAN can turn an insulating oxide or halide with moments into a metal.", "The magnetic orders were compared without spin–orbit coupling, which is strong on Os, and can change which is lowest.", "r²SCAN can give a metal moments that are too large, or that the real one lacks, and can choose the wrong order."], "values": {"mean_charges_e": {"Ra": 1.72, "Os": 2.13, "O": -1.02}, "charges_of_unlike_sites_e": {"Os1": 2.18, "Os2": 2.07, "Os3": 2.29, "Os4": 2.01, "O1": -0.91, "O2": -1.05, "O3": -1.06, "O4": -1.0, "O5": -1.04, "O6": -1.05, "O7": -1.0, "O8": -1.08, "O9": -1.0}, "mean_basin_volumes_Å3": {"Ra": 25.5, "Os": 11.2, "O": 11.5}}, "structure": {"cell": {"a": 6.851, "b": 7.318, "c": 7.476, "alpha": 94.99, "beta": 92.01, "gamma": 115.35}, "sites": [["Ra", "2i", 0.3109, 0.6825, 0.1227], ["Os", "1a", 0, 0, 0], ["Os", "2i", 0.1953, 0.3669, 0.6766], ["Os", "2i", 0.2093, 0.8557, 0.6813], ["Os", "2i", 0.3718, 0.282, 0.3983], ["O", "2i", 0.0751, 0.7656, 0.4577], ["O", "2i", 0.0873, 0.2541, 0.8996], ["O", "2i", 0.1142, 0.5846, 0.7601], ["O", "2i", 0.0895, 0.1488, 0.2489], ["O", "2i", 0.2617, 0.9762, 0.925], ["O", "2i", 0.2894, 0.1409, 0.6194], ["O", "2i", 0.331, 0.5349, 0.4734], ["O", "2i", 0.4834, 0.555, 0.7955], ["O", "2i", 0.5068, 0.9069, 0.6747]], "relaxed_in": "r²SCAN", "starting_structure": "a guess, made by putting other elements into another crystal's structure, with its cell estimated from like compounds, by learned potentials and a fit to DFT's volumes"}, "ground_state": {"method": "r²SCAN", "program": "our DFT code", "energy_above_hull_meV_per_atom": 0, "magnetic_order": "ferrimagnetic"}, "run_times": {"this_property": ["Our DFT code, r²SCAN single point with Bader charges (27 atoms, 320 k-points, spin-polarised): 9.4 min on 16 vCPUs (Intel Xeon)."]}}